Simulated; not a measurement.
{"material": "amorphous Si₄₅Ta₃₈Al₁₇ oxynitride with 38% N", "family": "silicate, aluminate and oxynitride glasses", "design": {"Al": 17, "Mg": 0, "Sr": 0, "La": 0, "Y": 0, "Sc": 0, "Ta": 38, "Ti": 0, "nitrogen": 38}, "nominal_atomic_percent": {"Si": 16.25, "Ta": 13.72, "Al": 6.14, "O": 39.61, "N": 24.28}, "method": "One small cell of this glass, which a learned potential quenched from the melt. r²SCAN in the DFT code relaxed the atoms without spin, in a cell whose volume the potential had set, and HSE06 was run on the result. A gap lies between a cell's highest filled and lowest empty levels at Γ, so tail and defect states count. The formation energy is from the elements' crystals and O₂ and N₂ molecules, with no correction. The quench is many orders of magnitude faster than any real melt's, and the glass has no hydrogen or pores, so a deposited film may be denser or lighter. This composition may crystallise, unmix or lose nitrogen when it is really melted.", "check_against_measurements": "None of these values has been checked against measurements.", "atoms_in_the_cell": {"Al": 5, "N": 20, "O": 33, "Si": 14, "Ta": 11}, "shows_crystalline_order": false, "formation_energy_ev_per_atom": -2.13, "r2scan_gap_ev": 2.84, "hse06_gap_ev": 3.744, "relaxation": {"converged": true, "steps": 9, "energy_change_ev": -0.349, "largest_force_left_ev_per_angstrom": 0.068}, "structure_from_the_learned_potential": {"cubic_cell_side_angstrom": 10.428, "positions_angstrom": {"Al": [[3.666, 8.66, 10.204], [5.019, 6.039, 1.736], [6.823, 8.895, 6.333], [1.015, 9.744, 6.037], [5.668, 0.409, 0.35]], "N": [[10.185, 5.842, 0.112], [6.423, 4.671, 4.923], [10.029, 2.165, 3.884], [5.631, 4.982, 0.298], [10.333, 0.263, 8.584], [0.268, 9.58, 4.43], [8.72, 4.698, 2.754], [1.499, 4.266, 1.676], [7.006, 4.8, 8.192], [5.247, 8.011, 6.686], [5.698, 10.274, 5.362], [7.643, 9.18, 8.029], [1.708, 4.229, 4.386], [4.152, 4.89, 3.1], [8.886, 9.827, 2.743], [7.302, 9.872, 0.335], [7.886, 7.585, 5.271], [7.407, 1.62, 4.029], [3.83, 7.46, 1.229], [4.272, 0.232, 1.538]], "O": [[1.863, 6.407, 2.861], [9.291, 6.529, 8.064], [3.63, 3.207, 0.502], [4.864, 2.491, 4.557], [6.577, 2.26, 6.49], [0.664, 6.455, 5.478], [1.426, 3.304, 6.705], [6.404, 6.583, 2.737], [4.671, 5.858, 8.325], [6.579, 7.233, 9.635], [8.821, 5.096, 5.706], [3.817, 4.522, 5.845], [2.377, 1.198, 3.714], [9.849, 7.277, 2.797], [10.188, 8.761, 6.886], [3.038, 6.882, 6.372], [10.097, 9.822, 0.613], [6.203, 3.093, 1.98], [1.599, 1.664, 1.129], [8.584, 0.169, 6.202], [3.56, 8.327, 3.803], [8.621, 1.635, 1.283], [1.245, 2.989, 9.482], [1.241, 5.656, 8.046], [0.566, 8.044, 9.309], [3.261, 7.959, 8.702], [0.745, 1.085, 6.262], [2.716, 9.745, 6.295], [2.185, 9.792, 10.334], [5.773, 2.037, 10.155], [1.53, 8.871, 2.301], [9.162, 2.97, 7.533], [5.199, 9.482, 9.624]], "Si": [[2.009, 3.124, 0.529], [6.028, 5.705, 9.24], [0.192, 6.467, 9.048], [0.645, 9.575, 9.765], [9.12, 9.869, 7.601], [6.063, 1.513, 5.106], [5.291, 3.333, 0.562], [2.788, 7.712, 2.496], [6.783, 8.849, 9.485], [4.793, 4.161, 4.575], [4.092, 7.162, 7.614], [8.656, 10.391, 1.151], [2.467, 4.824, 2.989], [10.29, 8.828, 3.003]], "Ta": [[7.557, 5.94, 4.026], [1.264, 2.36, 4.739], [10.346, 5.569, 1.884], [7.96, 2.818, 2.608], [9.119, 0.527, 4.362], [7.525, 3.917, 6.728], [0.35, 2.219, 7.967], [2.53, 0.292, 1.98], [2.027, 5.23, 6.234], [9.443, 6.899, 6.244], [4.197, 9.042, 5.448]]}}, "structure_relaxed_by_dft": {"cubic_cell_side_angstrom": 10.428, "positions_angstrom": {"Al": [[3.67, 8.656, 10.211], [5.019, 6.036, 1.732], [6.864, 8.914, 6.323], [1.036, 9.708, 6.069], [5.667, 0.422, 0.332]], "N": [[10.121, 5.766, 0.122], [6.402, 4.689, 4.959], [10.088, 2.172, 3.8], [5.62, 4.982, 0.288], [10.367, 0.25, 8.545], [0.245, 9.488, 4.498], [8.71, 4.706, 2.787], [1.518, 4.296, 1.626], [6.972, 4.792, 8.17], [5.201, 8.069, 6.641], [5.745, 10.309, 5.326], [7.642, 9.161, 8.071], [1.701, 4.239, 4.369], [4.149, 4.887, 3.086], [8.996, 9.891, 2.756], [7.296, 9.877, 0.381], [7.917, 7.558, 5.321], [7.489, 1.661, 4.069], [3.817, 7.448, 1.224], [4.235, 0.226, 1.498]], "O": [[1.857, 6.411, 2.869], [9.199, 6.572, 8.144], [3.655, 3.186, 0.478], [4.891, 2.503, 4.51], [6.521, 2.282, 6.506], [0.635, 6.411, 5.462], [1.432, 3.263, 6.668], [6.381, 6.556, 2.794], [4.679, 5.901, 8.313], [6.557, 7.234, 9.656], [8.823, 5.072, 5.771], [3.781, 4.496, 5.83], [2.414, 1.186, 3.702], [9.862, 7.309, 2.683], [10.209, 8.715, 6.938], [2.973, 6.837, 6.423], [10.079, 9.876, 0.554], [6.226, 3.097, 1.966], [1.598, 1.71, 1.125], [8.552, 0.089, 6.211], [3.564, 8.308, 3.832], [8.6, 1.666, 1.265], [1.273, 2.966, 9.444], [1.156, 5.629, 8.051], [0.546, 8.005, 9.373], [3.254, 8.006, 8.685], [0.635, 1.073, 6.157], [2.738, 9.807, 6.321], [2.175, 9.794, 10.334], [5.809, 2.044, 10.138], [1.55, 8.881, 2.309], [9.18, 2.905, 7.605], [5.206, 9.488, 9.619]], "Si": [[2.042, 3.141, 0.495], [6.015, 5.713, 9.241], [0.131, 6.442, 9.068], [0.646, 9.568, 9.754], [9.12, 9.828, 7.611], [6.097, 1.547, 5.094], [5.309, 3.33, 0.541], [2.801, 7.72, 2.515], [6.785, 8.846, 9.527], [4.78, 4.166, 4.564], [4.065, 7.196, 7.594], [8.664, 10.424, 1.168], [2.464, 4.829, 2.965], [10.326, 8.816, 3.025]], "Ta": [[7.541, 5.933, 4.053], [1.303, 2.37, 4.686], [10.333, 5.569, 1.89], [7.97, 2.84, 2.609], [9.241, 0.546, 4.411], [7.534, 3.892, 6.742], [0.373, 2.194, 7.947], [2.504, 0.306, 1.926], [1.996, 5.215, 6.233], [9.442, 6.858, 6.312], [4.221, 9.153, 5.425]]}}, "run_times": ["a learned potential's quench at 7 K/ps in LAMMPS, 4 melts to a run, 4 runs (399 to 404 atoms): 5,320 to 5,414 s each on 4 vCPUs (AMD EPYC).", "a learned potential's quench of 6 small cells in LAMMPS (80 atoms): 289 s on 4 vCPUs (AMD EPYC).", "r²SCAN relaxation, 6 runs (78 to 83 atoms): 25 to 64 s each on 16 vCPUs (AMD EPYC, Intel Xeon).", "r²SCAN single point, 6 runs (78 to 83 atoms): 7 to 21 s each on 16 vCPUs (AMD EPYC, Intel Xeon).", "HSE06 single point, 6 runs (78 to 83 atoms): 14 to 37 s each on 16 vCPUs (AMD EPYC, Intel Xeon)."]}